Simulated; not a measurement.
{"material": "Fm-3m NdN(100) on P2/c Lu₂WO₆(101)", "family": "junctions of semiconductors and insulators", "design": {"substrate": "Lu2WO6", "film": "NdN", "fit": 1}, "method": "One abrupt interface between two stoichiometric slabs in vacuum, at 0 K, with the film strained to the substrate. Indices are on the axes of each space group's standard setting. Each crystal was relaxed beforehand in r²SCAN+rVV10 in VASP. The learned potential PET-MAD ranked its faces and endings, and with D3 chose the arrangement, and but for magnetic metals and some other magnets set the film's thinning and inner displacements and each slab's far face, which DFT holds as they are. r²SCAN+rVV10 in our DFT code (PAW, 480 eV, dipole correction) relaxed up to 6 Å on each side of the interface, and the same atoms of each slab alone, for up to three pairs of endings. The values are those of the pair with the highest work of separation less the cost of its two cuts, which is the potential's less what the bare slabs gain in DFT. Band edges are those of the unstrained bulk crystals in HSE06, plus any spin–orbit shift from r²SCAN in VASP, lined up by the atoms' potentials in each slab's middle, and followed to the interface along any field there.", "check_against_measurements": {"summary": "The valence offsets were compared with published measurements on 103 pairs, whatever face was measured, and the conduction offsets on 40, many of them derived from measured gaps. They were 0.91 and 0.93 eV off (root mean square). Half of the valence offsets were within 0.38 eV, but 19 missed by over 1 eV, and the worst by 3.9 eV. Sorted afterwards, those with a face that is said to be made neutral by a partly filled plane, or with a warning of a field, did no better than predicting no change, and those with a gap of over 6 eV were about 1.2 eV off. The work and the dipole are unchecked. About a fifth of the library was added after this comparison: most of its magnets, ordered alloys and semimetals, every crystal of over 24 atoms, and those with Pr, Nd or a noble gas.", "properties": {"valence offset": {"bar": "missed, with a mean error in a change of 0.92 eV, against a bar of 0.35 and 1.76 for predicting no change", "least_change_taken_as_resolved": "0.95 eV"}, "conduction offset": {"bar": "missed, with a mean error in a change of 0.70 eV, against a bar of 0.35 and 1.42 for predicting no change", "least_change_taken_as_resolved": "0.95 eV"}}}, "known_limit": "Where our DFT code holds a lanthanide's 4f shell in the core, it uses pslibrary's PAW files with an added f projector. That projector was set by agreement with VASP, so a repeat in VASP isn't wholly independent.", "warnings": ["The 4f electrons of Nd and Lu are held in the core, as for a trivalent atom, by pslibrary's PAW files with an added f projector that was set by agreement with VASP.", "Only those faces of Lu₂WO₆ that have small cells were tried, so it may have one of lower energy.", "In real NdN, 4f levels can lie inside this gap, which may then be narrower, and neither code has them.", "Nothing tests how far the two crystals would react in time, or whether this interface could be grown. Other faces, endings or oxygen contents can give very different values."], "caution": "Some of these results are doubtful; see the notes after them.", "substrate": {"formula": "Lu2WO6", "space_group": "P2/c", "lattice_lengths_A": [7.454, 5.209, 11.105], "face": "(101)", "cells_in_the_ending": 1, "outer_planes_before_relaxing": "O, O₅ at 0.6 Å, LuW at 1.3 Å, Lu₃ at 1.6 Å (the cut goes through a plane of O₆, and leaves it partly filled, with O)", "on_the_relaxed_bare_face": "each element's outermost atom lies at a depth of 0.0 Å for O, 0.9 Å for W and 1.2 Å for Lu", "hse06_gap_eV": 4.74, "r2scan_rvv10_gap_without_spin_orbit_coupling_eV": 3.73, "spin_orbit_coupling_included": true, "bare_ionisation_energy_eV": 8.65, "bare_electron_affinity_eV": 3.91}, "film": {"formula": "NdN", "space_group": "Fm-3m", "lattice_lengths_A": [5.144, 5.144, 5.144], "face": "(100)", "cells_in_the_ending": 1, "outer_planes_before_relaxing": "NdN, NdN at 2.6 Å", "on_the_relaxed_bare_face": "each element's outermost atom lies at a depth of 0.0 Å for Nd and 0.1 Å for N", "note": "The lattice lengths are the unstrained crystal's, and the bare levels the strained film's.", "hse06_gap_eV": 0.5, "r2scan_rvv10_gap_without_spin_orbit_coupling_eV": 0.09, "spin_orbit_coupling_included": true, "bare_ionisation_energy_eV": 3.36, "bare_electron_affinity_eV": 2.87}, "fit": "6 cells of NdN(100) on 1 of Lu₂WO₆(101), with [001] along [010], in 77.5 Å² and 234 atoms; the film is strained by +1.2% and −3.5% in the plane and +1.0% along its normal", "values": {"valence_offset_eV": 3.47, "conduction_offset_eV": -0.78, "work_of_separation_J_per_m2": 1.58, "shortest_distance_across_A": 1.94, "interface_dipole_eV": -1.82, "alignment": "straddling (type I), with the lower conduction edge in NdN and the higher valence edge in NdN"}, "standard_errors": {}, "definitions": {"valence_offset_eV": "The film's valence edge less the substrate's.", "conduction_offset_eV": "The film's conduction edge less the substrate's.", "work_of_separation_J_per_m2": "The energy to part the interface into two relaxed slabs, with the film still strained.", "shortest_distance_across_A": "The shortest distance between an atom of the substrate and one of the film.", "interface_dipole_eV": "How far joining raises the film's levels against the substrate's, from where a common vacuum level puts them."}, "search": ["the learned potential PET-MAD, with D3's dispersion, relaxed 32 placings of 2 pairs of endings, and has a work of separation of 1.77 J/m² for this one", "Lu₂WO₆ ends, before relaxing and in one cell of its face, in O, O₅ at 0.6 Å, LuW at 1.3 Å, Lu₃ at 1.6 Å (the cut goes through a plane of O₆, and leaves it partly filled, with O)", "NdN ends, before relaxing and in one cell of its face, in NdN, NdN at 2.6 Å", "the potential has no spin, and was given La in place of Nd"], "other_endings": ["in the same DFT with Lu₂WO₆ ending in O, O₅ at 0.7 Å, LuW at 1.4 Å, Lu₃ at 1.7 Å (the cut goes through a plane of O₆, and leaves it partly filled, with O), which ranks 0.09 J/m² behind: valence offset +3.26 eV, conduction offset −0.98 eV, dipole −2.08 eV and work of separation 1.58 J/m², with a bare ionisation energy of 8.71 eV for Lu₂WO₆ and N–W nearest across (its joined cell's furthest atom, of O, moved 0.98 Å; less sure, for a rearranged bare slab)"], "bonding": "shortest distance across 1.94 Å (N–W, the film's atom first); contacts within 1.17 times their covalent radii and 0.7 Å of both atoms' shortest: N–W 1.3 per nm² at 1.94 Å, Nd–O 12.9 per nm² at 2.29–2.98 Å, N–Lu 2.6 per nm² at 2.32–2.75 Å", "structure": {"cell_A": [[5.209, 0.0, 0.0], [0.0, 14.885, 0.0], [0.0, 0.0, 56.0]], "symbols": "O O O O O O W Lu Lu Lu Lu W O O O O O O O O O O O O W Lu Lu Lu Lu W O O O O O O O O O O O O W Lu Lu Lu Lu W O O O O O O O O O O O O W Lu Lu Lu Lu W O O O O O O O O O O O O W Lu Lu Lu Lu W O O O O O O O O O O O O W Lu Lu Lu Lu W O O O O O O O O O O O O W Lu Lu Lu Lu W O O O O O O Nd N Nd N Nd N Nd N Nd N Nd N Nd N Nd N Nd N Nd N Nd N Nd N Nd N Nd N Nd N Nd N Nd N Nd N Nd N Nd N Nd N Nd N Nd N Nd N Nd N Nd N Nd N Nd N Nd N Nd N Nd N Nd N Nd N Nd N Nd N Nd N Nd N Nd N Nd N Nd N Nd N Nd N Nd N Nd N Nd N Nd N Nd N Nd N Nd N Nd N Nd N Nd N Nd N Nd N", "substrate_atoms": 126, "positions_from_the_learned_potential_A": [[2.99, 2.24, 7.23], [2.6, 14.4, 7.49], [0.14, 6.97, 7.43], [2.94, 9.7, 7.51], [0.24, 1.16, 7.54], [4.89, 11.63, 7.6], [3.77, 0.77, 8.09], [1.45, 8.28, 8.35], [1.01, 13.19, 8.59], [4.2, 5.75, 8.52], [1.48, 2.62, 8.66], [3.9, 10.63, 8.69], [4.51, 14.28, 9.25], [5.16, 9.41, 9.34], [3.24, 1.66, 9.64], [0.34, 4.3, 9.25], [2.62, 11.86, 9.36], [2.47, 6.71, 9.4], [2.66, 9.35, 10.08], [2.79, 4.31, 10.06], [5.15, 11.84, 10.18], [1.84, 14.3, 10.34], [5.13, 6.58, 10.26], [0.64, 1.72, 10.42], [1.4, 5.45, 10.66], [3.68, 13.16, 10.97], [4.19, 2.97, 11.24], [1.23, 10.49, 11.19], [3.61, 7.87, 11.27], [1.29, 0.52, 11.69], [0.75, 4.26, 11.88], [1.94, 6.59, 11.99], [5.06, 14.34, 12.18], [5.04, 9.16, 12.22], [2.68, 1.75, 12.29], [2.82, 11.59, 12.29], [2.41, 14.23, 12.8], [2.5, 9.19, 12.89], [0.19, 1.78, 12.91], [3.39, 4.29, 12.99], [0.17, 11.48, 12.99], [4.48, 6.65, 13.09], [3.93, 10.38, 13.46], [1.64, 3.17, 13.74], [0.96, 7.9, 13.91], [3.97, 0.46, 13.91], [1.64, 12.64, 14.08], [3.93, 5.43, 14.36], [4.48, 9.16, 14.73], [0.17, 4.33, 14.83], [3.39, 11.51, 14.83], [0.19, 14.02, 14.91], [2.5, 6.62, 14.94], [2.41, 1.57, 15.02], [2.8, 4.21, 15.49], [2.7, 14.05, 15.57], [5.02, 6.64, 15.6], [1.82, 9.15, 15.68], [5.04, 1.45, 15.68], [0.73, 11.51, 15.78], [1.28, 0.35, 16.15], [3.57, 8.03, 16.43], [4.25, 12.76, 16.6], [1.24, 5.32, 16.6], [3.57, 2.61, 16.76], [1.28, 10.29, 17.05], [0.73, 14.02, 17.41], [5.04, 9.19, 17.51], [1.82, 1.49, 17.52], [5.02, 4.0, 17.6], [2.7, 11.48, 17.62], [2.8, 6.43, 17.7], [2.41, 9.07, 18.18], [2.5, 4.02, 18.26], [0.19, 11.5, 18.28], [3.39, 14.01, 18.37], [0.17, 6.31, 18.37], [4.48, 1.48, 18.47], [3.93, 5.21, 18.83], [1.64, 12.89, 19.12], [0.96, 2.74, 19.28], [3.97, 10.18, 19.28], [1.64, 7.47, 19.45], [3.93, 0.26, 19.73], [4.48, 3.99, 20.1], [0.17, 14.05, 20.2], [3.39, 6.35, 20.2], [0.19, 8.86, 20.28], [2.54, 1.43, 20.34], [2.43, 11.3, 20.4], [2.84, 13.9, 20.95], [2.67, 8.9, 20.91], [5.08, 1.49, 20.94], [1.97, 4.03, 21.25], [5.04, 11.18, 21.07], [0.76, 6.42, 21.6], [1.28, 10.12, 21.5], [3.69, 2.81, 21.92], [4.17, 7.74, 21.96], [1.24, 0.16, 21.92], [3.63, 12.32, 22.22], [1.45, 5.1, 22.64], [0.69, 8.94, 22.78], [5.18, 4.03, 22.96], [1.81, 11.28, 22.85], [5.13, 13.66, 23.03], [2.98, 6.24, 23.14], [2.76, 1.19, 23.09], [2.57, 3.81, 23.8], [2.72, 13.62, 23.9], [0.77, 5.91, 24.42], [3.44, 8.92, 23.67], [0.03, 1.23, 23.66], [4.49, 11.3, 24.46], [3.99, 0.03, 24.32], [1.68, 7.85, 24.33], [1.07, 12.39, 24.66], [4.14, 4.92, 24.85], [1.53, 2.27, 24.75], [3.85, 9.82, 25.42], [5.1, 14.14, 25.58], [0.14, 8.7, 25.57], [2.99, 0.88, 25.65], [5.2, 3.3, 25.67], [2.14, 10.75, 25.48], [2.75, 8.29, 26.04], [1.37, 9.93, 48.77], [3.98, 9.92, 48.63], [3.98, 9.92, 46.14], [1.37, 9.93, 46.26], [1.37, 9.92, 43.45], [3.98, 9.92, 43.45], [3.98, 9.92, 40.86], [1.37, 9.92, 40.86], [1.37, 9.92, 38.26], [3.98, 9.92, 38.26], [3.98, 9.92, 35.66], [1.37, 9.92, 35.66], [1.37, 9.92, 33.07], [3.98, 9.92, 33.07], [3.97, 9.94, 30.42], [1.39, 9.94, 30.39], [1.34, 9.79, 27.52], [4.08, 10.15, 27.32], [1.37, 0.0, 48.77], [3.98, 0.0, 48.63], [3.98, 0.0, 46.14], [1.37, 0.0, 46.26], [1.37, 0.0, 43.45], [3.98, 0.0, 43.45], [3.98, 0.0, 40.86], [1.37, 0.0, 40.86], [1.37, 0.0, 38.26], [3.98, 0.0, 38.26], [3.98, 0.0, 35.66], [1.37, 0.0, 35.66], [1.37, 0.0, 33.07], [3.98, 0.0, 33.07], [3.98, 0.01, 30.46], [1.41, 14.88, 30.47], [1.36, 0.03, 27.71], [4.15, 0.08, 28.13], [3.98, 12.41, 48.77], [1.38, 12.41, 48.63], [1.37, 12.4, 46.14], [3.98, 12.41, 46.26], [3.98, 12.41, 43.45], [1.37, 12.41, 43.45], [1.37, 12.41, 40.86], [3.98, 12.41, 40.86], [3.98, 12.41, 38.26], [1.37, 12.41, 38.26], [1.37, 12.41, 35.66], [3.98, 12.41, 35.66], [3.98, 12.41, 33.07], [1.37, 12.41, 33.07], [1.36, 12.4, 30.27], [3.97, 12.37, 30.2], [3.96, 12.6, 27.63], [1.37, 12.46, 27.8], [1.37, 4.96, 48.77], [3.98, 4.96, 48.63], [3.98, 4.96, 46.14], [1.37, 4.97, 46.26], [1.37, 4.96, 43.45], [3.98, 4.96, 43.45], [3.98, 4.96, 40.86], [1.37, 4.96, 40.86], [1.37, 4.96, 38.26], [3.98, 4.96, 38.26], [3.98, 4.96, 35.66], [1.37, 4.96, 35.66], [1.37, 4.96, 33.07], [3.98, 4.96, 33.07], [3.97, 4.95, 30.47], [1.35, 4.93, 30.52], [1.3, 4.93, 27.42], [3.67, 5.14, 27.06], [3.98, 2.48, 48.77], [1.38, 2.48, 48.63], [1.37, 2.48, 46.14], [3.98, 2.49, 46.26], [3.98, 2.48, 43.45], [1.37, 2.48, 43.45], [1.37, 2.48, 40.86], [3.98, 2.48, 40.86], [3.98, 2.48, 38.26], [1.37, 2.48, 38.26], [1.37, 2.48, 35.66], [3.98, 2.48, 35.66], [3.98, 2.48, 33.07], [1.37, 2.48, 33.07], [1.39, 2.49, 30.35], [4.02, 2.57, 30.39], [4.01, 2.45, 27.62], [1.58, 2.51, 27.92], [3.98, 7.44, 48.77], [1.38, 7.44, 48.63], [1.37, 7.44, 46.14], [3.98, 7.45, 46.26], [3.98, 7.44, 43.45], [1.37, 7.44, 43.45], [1.37, 7.44, 40.86], [3.98, 7.44, 40.86], [3.98, 7.44, 38.26], [1.37, 7.44, 38.26], [1.37, 7.44, 35.66], [3.98, 7.44, 35.66], [3.98, 7.44, 33.07], [1.37, 7.44, 33.07], [1.36, 7.42, 30.41], [3.94, 7.47, 30.41], [3.98, 7.38, 27.77], [1.17, 7.25, 28.11]], "relaxed_positions_A": [[2.99, 2.24, 7.23], [2.6, 14.4, 7.49], [0.14, 6.97, 7.43], [2.94, 9.7, 7.51], [0.24, 1.16, 7.54], [4.89, 11.63, 7.6], [3.77, 0.77, 8.09], [1.45, 8.28, 8.35], [1.01, 13.19, 8.59], [4.2, 5.75, 8.52], [1.48, 2.62, 8.66], [3.9, 10.63, 8.69], [4.51, 14.28, 9.25], [5.16, 9.41, 9.34], [3.24, 1.66, 9.64], [0.34, 4.3, 9.25], [2.62, 11.86, 9.36], [2.47, 6.71, 9.4], [2.66, 9.35, 10.08], [2.79, 4.31, 10.06], [5.15, 11.84, 10.18], [1.84, 14.3, 10.34], [5.13, 6.58, 10.26], [0.64, 1.72, 10.42], [1.4, 5.45, 10.66], [3.68, 13.16, 10.97], [4.19, 2.97, 11.24], [1.23, 10.49, 11.19], [3.61, 7.87, 11.27], [1.29, 0.52, 11.69], [0.75, 4.26, 11.88], [1.94, 6.59, 11.99], [5.06, 14.34, 12.18], [5.04, 9.16, 12.22], [2.68, 1.75, 12.29], [2.82, 11.59, 12.29], [2.41, 14.23, 12.8], [2.5, 9.19, 12.89], [0.19, 1.78, 12.91], [3.39, 4.29, 12.99], [0.17, 11.48, 12.99], [4.48, 6.65, 13.09], [3.93, 10.38, 13.46], [1.64, 3.17, 13.74], [0.96, 7.9, 13.91], [3.97, 0.46, 13.91], [1.64, 12.64, 14.08], [3.93, 5.43, 14.36], [4.48, 9.16, 14.73], [0.17, 4.33, 14.83], [3.39, 11.51, 14.83], [0.19, 14.02, 14.91], [2.5, 6.62, 14.94], [2.41, 1.57, 15.02], [2.8, 4.21, 15.49], [2.7, 14.05, 15.57], [5.02, 6.64, 15.6], [1.82, 9.15, 15.68], [5.04, 1.45, 15.68], [0.73, 11.51, 15.78], [1.28, 0.35, 16.15], [3.57, 8.03, 16.43], [4.25, 12.76, 16.6], [1.24, 5.32, 16.6], [3.57, 2.61, 16.76], [1.28, 10.29, 17.05], [0.73, 14.02, 17.41], [5.04, 9.19, 17.51], [1.82, 1.49, 17.52], [5.02, 4.0, 17.6], [2.7, 11.48, 17.62], [2.8, 6.43, 17.7], [2.41, 9.07, 18.18], [2.5, 4.02, 18.26], [0.19, 11.5, 18.28], [3.39, 14.01, 18.37], [0.17, 6.31, 18.37], [4.48, 1.48, 18.47], [3.93, 5.21, 18.83], [1.64, 12.89, 19.12], [0.96, 2.74, 19.28], [3.97, 10.18, 19.28], [1.64, 7.47, 19.45], [3.93, 0.26, 19.73], [4.48, 3.99, 20.1], [0.17, 14.05, 20.2], [3.39, 6.35, 20.2], [0.19, 8.86, 20.28], [2.52, 1.44, 20.31], [2.43, 11.3, 20.36], [2.82, 13.9, 20.9], [2.69, 8.89, 20.86], [5.06, 1.49, 20.94], [1.92, 3.99, 21.22], [5.02, 11.17, 21.04], [0.77, 6.42, 21.43], [1.29, 10.11, 21.48], [3.64, 2.83, 21.89], [4.18, 7.74, 21.94], [1.25, 0.18, 21.94], [3.63, 12.31, 22.21], [1.37, 5.13, 22.57], [0.72, 8.9, 22.72], [5.06, 4.12, 22.86], [1.78, 11.29, 22.8], [5.08, 13.7, 22.94], [2.91, 6.27, 23.09], [2.78, 1.25, 23.06], [2.45, 3.88, 23.8], [2.64, 13.66, 23.74], [0.61, 6.05, 24.22], [3.43, 8.95, 23.57], [0.09, 1.23, 23.68], [4.5, 11.37, 24.26], [3.97, 0.03, 24.23], [1.71, 7.87, 24.28], [1.07, 12.44, 24.6], [4.08, 4.95, 24.79], [1.51, 2.31, 24.84], [3.88, 9.9, 25.32], [5.02, 14.07, 25.5], [0.24, 8.91, 25.39], [2.95, 0.8, 25.57], [5.05, 3.3, 25.51], [2.21, 10.87, 25.37], [2.81, 8.39, 25.93], [1.37, 9.97, 48.42], [3.98, 9.97, 48.28], [3.98, 9.97, 45.79], [1.37, 9.97, 45.91], [1.37, 9.97, 43.11], [3.98, 9.97, 43.11], [3.98, 9.97, 40.51], [1.37, 9.97, 40.51], [1.37, 9.97, 37.91], [3.98, 9.97, 37.91], [3.98, 9.97, 35.32], [1.37, 9.97, 35.32], [1.37, 9.97, 32.72], [3.98, 9.97, 32.72], [3.96, 9.98, 30.17], [1.44, 9.97, 30.1], [1.36, 9.87, 27.37], [4.13, 10.21, 27.22], [1.37, 0.04, 48.42], [3.98, 0.04, 48.28], [3.98, 0.04, 45.79], [1.37, 0.05, 45.91], [1.37, 0.04, 43.11], [3.98, 0.04, 43.11], [3.98, 0.04, 40.51], [1.37, 0.04, 40.51], [1.37, 0.04, 37.91], [3.98, 0.04, 37.91], [3.98, 0.04, 35.32], [1.37, 0.04, 35.32], [1.37, 0.04, 32.72], [3.98, 0.04, 32.72], [3.96, 0.06, 30.2], [1.44, 14.92, 30.16], [1.33, 0.04, 27.59], [4.16, 0.11, 27.93], [3.98, 12.45, 48.42], [1.38, 12.45, 48.28], [1.38, 12.45, 45.79], [3.98, 12.45, 45.91], [3.98, 12.45, 43.11], [1.37, 12.45, 43.11], [1.37, 12.45, 40.51], [3.98, 12.45, 40.51], [3.98, 12.45, 37.91], [1.37, 12.45, 37.91], [1.37, 12.45, 35.32], [3.98, 12.45, 35.32], [3.98, 12.45, 32.72], [1.37, 12.45, 32.72], [1.36, 12.43, 30.06], [4.0, 12.42, 30.03], [3.93, 12.65, 27.52], [1.44, 12.5, 27.61], [1.37, 5.01, 48.42], [3.98, 5.0, 48.28], [3.98, 5.0, 45.79], [1.37, 5.01, 45.91], [1.37, 5.0, 43.11], [3.98, 5.0, 43.11], [3.98, 5.0, 40.51], [1.37, 5.0, 40.51], [1.37, 5.0, 37.91], [3.98, 5.0, 37.91], [3.98, 5.0, 35.32], [1.37, 5.0, 35.32], [1.37, 5.0, 32.72], [3.98, 5.0, 32.72], [3.95, 4.99, 30.21], [1.4, 4.97, 30.07], [1.33, 5.0, 27.46], [3.69, 5.19, 27.06], [3.98, 2.52, 48.42], [1.38, 2.52, 48.28], [1.38, 2.52, 45.79], [3.98, 2.53, 45.91], [3.98, 2.52, 43.11], [1.37, 2.52, 43.11], [1.37, 2.52, 40.51], [3.98, 2.52, 40.51], [3.98, 2.52, 37.91], [1.37, 2.52, 37.91], [1.37, 2.52, 35.32], [3.98, 2.52, 35.32], [3.98, 2.52, 32.72], [1.37, 2.52, 32.72], [1.36, 2.52, 30.07], [4.03, 2.6, 30.11], [3.98, 2.44, 27.47], [1.56, 2.49, 27.58], [3.98, 7.49, 48.42], [1.38, 7.49, 48.28], [1.38, 7.48, 45.79], [3.98, 7.49, 45.91], [3.98, 7.49, 43.11], [1.37, 7.49, 43.11], [1.37, 7.49, 40.51], [3.98, 7.49, 40.51], [3.98, 7.49, 37.91], [1.37, 7.49, 37.91], [1.37, 7.49, 35.32], [3.98, 7.49, 35.32], [3.98, 7.49, 32.72], [1.37, 7.49, 32.72], [1.37, 7.48, 30.14], [3.94, 7.5, 30.14], [3.99, 7.43, 27.64], [1.15, 7.35, 27.85]], "largest_force_eV_per_A": 0.039}, "notes_on_the_results": {"warnings": ["Lu₂WO₆'s bare levels, and so the dipole, are those of its partly filled plane, and may be far from a real surface's. So may the line-up, where the crystals hardly bond."]}, "run_times": ["structure search with the learned potential PET-MAD and D3 (234 atoms): 997 s on 16 vCPUs (AMD EPYC).", "r²SCAN+rVV10 potentials and edges of a bulk crystal in our DFT code (36 atoms): 31 s on 16 vCPUs (AMD EPYC).", "HSE06 band edges of a bulk crystal in our DFT code (36 atoms): 98 s on 60 vCPUs (AMD EPYC).", "r²SCAN+rVV10 potentials and edges of a bulk crystal in our DFT code (2 atoms): 6 s on 16 vCPUs (Intel Xeon).", "HSE06 band edges of a bulk crystal in our DFT code (2 atoms): 11 s on 16 vCPUs (Intel Xeon).", "r²SCAN+rVV10 relaxation of a slab in our DFT code, 8 runs (126 to 234 atoms): 766 to 21,802 s each on 16 vCPUs (AMD EPYC, Intel Xeon).", "r²SCAN+rVV10 single point of a slab in our DFT code, 4 runs (126 to 234 atoms): 145 to 1,729 s each on 16 vCPUs (AMD EPYC).", "r²SCAN+rVV10 relaxation of a slab in our DFT code (108 atoms): 805 s on 16 vCPUs (Intel Xeon).", "r²SCAN+rVV10 single point of a slab in our DFT code (108 atoms): 72 s on 16 vCPUs (AMD EPYC)."]}